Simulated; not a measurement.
{"material": "I4₁/a BaAu₂O₄(112) on Fm-3m BaS(100)", "family": "junctions of semiconductors and insulators", "design": {"substrate": "BaS", "film": "BaAu2O4", "fit": 1}, "method": "One abrupt interface between two stoichiometric slabs in vacuum, at 0 K, with the film strained to the substrate. Indices are on the axes of each space group's standard setting. Each crystal was relaxed beforehand in r²SCAN+rVV10 in VASP. The learned potential PET-MAD ranked its faces and endings, and with D3 chose the arrangement, and but for magnetic metals and some other magnets set the film's thinning and inner displacements and each slab's far face, which DFT holds as they are. r²SCAN+rVV10 in our DFT code (PAW, 480 eV, dipole correction) relaxed up to 6 Å on each side of the interface, and the same atoms of each slab alone, for up to three pairs of endings. The values are those of the pair with the highest work of separation less the cost of its two cuts, which is the potential's less what the bare slabs gain in DFT. That pair's bare film is then compared, by its shape, with a table, made once beforehand, of the substrates that this library's calculations relaxed for the same cut of its face. Here the most like of them lies clearly above the lowest in a cell that tiles this one, of those with no more paired anions. So the film is also started from that lowest slab, strained to fit, and relaxed and run in the same way as the search's. It ends 0.29 J/m² lower, so the work of separation, the film's bare levels and the dipole are that film's. The field that carries the film's band edges to the interface in the joined cell is still fitted with the search's own film. Band edges are those of the unstrained bulk crystals in HSE06, plus any spin–orbit shift, lined up by the atoms' potentials in each slab's middle, and followed to the interface along any field there. The spin–orbit shifts of BaS and BaAu₂O₄ are from r²SCAN in VASP.", "check_against_measurements": {"summary": "The valence offsets were compared with published measurements on 103 pairs, whatever face was measured, and the conduction offsets on 40, many of them derived from measured gaps. They were 0.91 and 0.93 eV off (root mean square). Half of the valence offsets were within 0.38 eV, but 19 missed by over 1 eV, and the worst by 3.9 eV. Sorted afterwards, those with a face that is said to be made neutral by a partly filled plane, or with a warning of a field, did no better than predicting no change, and those with a gap of over 6 eV were about 1.2 eV off. The work and the dipole are unchecked. About a fifth of the library was added after this comparison: most of its magnets, ordered alloys and semimetals, every crystal of over 24 atoms, and those with Pr, Nd or a noble gas.", "properties": {"valence offset": {"bar": "missed, with a mean error in a change of 0.92 eV, against a bar of 0.35 and 1.76 for predicting no change", "least_change_taken_as_resolved": "0.95 eV"}, "conduction offset": {"bar": "missed, with a mean error in a change of 0.70 eV, against a bar of 0.35 and 1.42 for predicting no change", "least_change_taken_as_resolved": "0.95 eV"}}}, "known_limit": "Our DFT code often warns that a k-mesh, which is shifted off Γ, lacks the crystal's symmetry. For 107 bulk crystals with that warning, the HSE06 gaps were within 0.1 eV of VASP's. Its effect on the slabs is untested.", "warnings": ["Nothing tests how far the two crystals would react in time, or whether this interface could be grown. Other faces, endings or oxygen contents can give very different values."], "caution": "Some of these results are doubtful; see the notes after them.", "substrate": {"formula": "BaS", "space_group": "Fm-3m", "lattice_lengths_A": [6.388, 6.388, 6.388], "face": "(100)", "cells_in_the_ending": 1, "outer_planes_before_relaxing": "BaS, BaS at 3.2 Å", "on_the_relaxed_bare_face": "each element's outermost atom lies at a depth of 0.0 Å for Ba and 0.0 Å for S", "hse06_gap_eV": 3.07, "r2scan_rvv10_gap_without_spin_orbit_coupling_eV": 2.5, "spin_orbit_coupling_included": true, "bare_ionisation_energy_eV": 4.93, "bare_electron_affinity_eV": 1.87}, "film": {"formula": "BaAu2O4", "space_group": "I4_1/a", "lattice_lengths_A": [6.426, 6.426, 10.284], "face": "(112)", "cells_in_the_ending": 1, "outer_planes_before_relaxing": "AuO, O at 0.6 Å, O at 1.0 Å, Ba₂Au₂O₂ at 1.7 Å (the cut goes through a plane of Au₂O₂, and leaves it partly filled, with AuO)", "on_the_relaxed_bare_face": "each element's outermost atom lies at a depth of 0.0 Å for O, 0.6 Å for Au and 1.8 Å for Ba", "note": "The lattice lengths are the unstrained crystal's, and the bare levels the strained film's.", "hse06_gap_eV": 3.0, "r2scan_rvv10_gap_without_spin_orbit_coupling_eV": 1.83, "spin_orbit_coupling_included": true, "bare_ionisation_energy_eV": 7.05, "bare_electron_affinity_eV": 4.05}, "fit": "2 cells of BaAu₂O₄(112) on 6 of BaS(100), with [1-10] along [011], in 122.4 Å² and 240 atoms; the film is strained by −0.6% and −1.3% in the plane and +1.2% along its normal", "values": {"valence_offset_eV": -0.35, "conduction_offset_eV": -0.42, "work_of_separation_J_per_m2": 1.2, "shortest_distance_across_A": 1.65, "interface_dipole_eV": 1.77, "alignment": "staggered (type II), with the lower conduction edge in BaAu₂O₄ and the higher valence edge in BaS"}, "standard_errors": {}, "definitions": {"valence_offset_eV": "The film's valence edge less the substrate's.", "conduction_offset_eV": "The film's conduction edge less the substrate's.", "work_of_separation_J_per_m2": "The energy to part the interface into two relaxed slabs, with the film still strained.", "shortest_distance_across_A": "The shortest distance between an atom of the substrate and one of the film.", "interface_dipole_eV": "How far joining raises the film's levels against the substrate's, from where a common vacuum level puts them."}, "search": ["the learned potential PET-MAD, with D3's dispersion, relaxed 32 placings, and has a work of separation of 1.38 J/m² for this one, against its own bare slabs", "BaS ends, before relaxing and in one cell of its face, in BaS, BaS at 3.2 Å", "BaAu₂O₄ ends, before relaxing and in one cell of its face, in AuO, O at 0.6 Å, O at 1.0 Å, Ba₂Au₂O₂ at 1.7 Å (the cut goes through a plane of Au₂O₂, and leaves it partly filled, with AuO)"], "other_endings": [], "bonding": "shortest distance across 1.65 Å (O–S, the film's atom first); contacts within 1.17 times their covalent radii and 0.7 Å of both atoms' shortest: O–S 0.8 per nm² at 1.65 Å, Au–S 1.6 per nm² at 2.29–2.34 Å, O–Ba 5.7 per nm² at 2.39–2.81 Å, Au–Ba 0.8 per nm² at 3.13 Å", "structure": {"cell_A": [[9.034, 0.0, 0.0], [0.0, 13.551, 0.0], [0.0, 0.0, 51.84]], "symbols": "Ba S Ba S Ba S Ba S Ba S Ba S Ba S Ba S Ba S Ba S Ba S Ba S Ba S Ba S Ba S Ba S Ba S Ba S Ba S Ba S Ba S Ba S Ba S Ba S Ba S Ba S Ba S Ba S Ba S Ba S Ba S Ba S Ba S Ba S Ba S Ba S Au O O O O Ba Ba Au Au O O O O Au Au O O O O Ba Ba Au Au O O O O Au Au O O O O Ba Ba Au Au O O O O Au Au O O O O Ba Ba Au Au O O O O Au Au O O O O Ba Ba Au Au O O O O Au Au O O O O Ba Ba Au Au O O O O Au Au O O O O Ba Ba Au Au O O O O Au Au O O O O Ba Ba Au Au O O O O Au Au O O O O Ba Ba Au Au O O O O Au Au O O O O Ba Ba Au Au O O O O Au Au O O O O Ba Ba Au Au O O O O Au Au O O O O Ba Ba Au Au O O O O Au", "substrate_atoms": 72, "positions_from_the_learned_potential_A": [[2.26, 2.26, 6.59], [0.0, 0.0, 6.59], [0.0, 0.0, 9.73], [2.26, 2.26, 9.72], [2.26, 2.26, 12.93], [0.0, 0.0, 12.93], [0.0, 0.0, 16.13], [2.26, 2.26, 16.13], [2.18, 2.27, 19.48], [8.99, 13.53, 19.33], [0.07, 13.51, 23.25], [2.23, 2.42, 22.54], [2.26, 6.78, 6.59], [0.0, 4.52, 6.59], [0.0, 4.52, 9.73], [2.26, 6.78, 9.72], [2.26, 6.78, 12.93], [-0.0, 4.52, 12.93], [-0.0, 4.52, 16.13], [2.26, 6.78, 16.13], [2.21, 6.73, 19.31], [9.03, 4.51, 19.17], [0.07, 5.16, 23.55], [2.38, 6.69, 22.31], [2.26, 11.29, 6.59], [0.0, 9.04, 6.59], [0.0, 9.04, 9.73], [2.26, 11.3, 9.72], [2.26, 11.29, 12.93], [-0.0, 9.03, 12.93], [-0.0, 9.03, 16.13], [2.26, 11.29, 16.13], [2.23, 11.33, 19.45], [0.0, 9.06, 19.28], [0.04, 8.93, 22.69], [2.27, 11.26, 22.59], [6.78, 2.26, 6.59], [4.52, 0.0, 6.59], [4.52, 0.0, 9.73], [6.78, 2.26, 9.72], [6.78, 2.26, 12.93], [4.52, -0.0, 12.93], [4.52, -0.0, 16.13], [6.78, 2.26, 16.13], [6.86, 2.27, 19.47], [4.57, 0.03, 19.38], [4.43, 0.12, 22.68], [7.02, 2.41, 22.77], [6.78, 6.78, 6.59], [4.52, 4.52, 6.59], [4.52, 4.52, 9.73], [6.78, 6.78, 9.72], [6.78, 6.78, 12.93], [4.52, 4.52, 12.93], [4.52, 4.52, 16.13], [6.78, 6.78, 16.13], [6.83, 6.74, 19.33], [4.54, 4.46, 19.27], [4.53, 4.51, 22.37], [6.72, 6.74, 22.32], [6.78, 11.29, 6.59], [4.52, 9.04, 6.59], [4.52, 9.04, 9.73], [6.78, 11.3, 9.72], [6.78, 11.29, 12.93], [4.52, 9.03, 12.93], [4.52, 9.03, 16.13], [6.78, 11.29, 16.13], [6.79, 11.29, 19.43], [4.52, 9.07, 19.13], [4.42, 8.91, 22.26], [6.73, 11.03, 22.81], [1.53, 7.76, 44.67], [7.18, 12.2, 44.44], [2.54, 6.17, 45.25], [4.6, 8.07, 44.53], [6.89, 11.05, 43.71], [7.09, 8.05, 43.72], [0.6, 11.57, 43.68], [3.95, 6.3, 43.84], [3.86, 9.67, 43.61], [0.58, 9.03, 43.43], [3.18, 11.46, 42.95], [5.39, 6.45, 42.43], [8.78, 6.88, 41.92], [6.06, 11.42, 41.89], [1.37, 8.05, 41.81], [3.07, 9.09, 41.77], [6.66, 9.54, 41.41], [9.01, 11.16, 40.94], [2.17, 7.08, 40.26], [2.61, 11.2, 40.19], [4.88, 7.8, 40.18], [8.25, 9.47, 40.19], [8.23, 12.85, 40.18], [5.25, 11.84, 40.08], [7.5, 7.78, 39.4], [0.87, 9.38, 39.03], [4.3, 9.88, 38.46], [1.47, 7.56, 38.44], [5.98, 10.96, 38.44], [7.68, 12.03, 38.43], [2.07, 12.52, 37.85], [4.48, 7.36, 37.48], [6.72, 10.06, 36.81], [7.11, 7.36, 36.72], [0.35, 10.75, 36.71], [3.73, 12.44, 36.72], [3.73, 9.05, 36.72], [0.74, 8.05, 36.64], [2.98, 10.75, 35.96], [5.39, 12.35, 35.59], [8.81, 12.85, 35.01], [5.99, 10.54, 34.99], [1.47, 7.16, 34.99], [3.17, 8.23, 34.98], [6.59, 8.72, 34.4], [8.99, 10.33, 34.03], [2.2, 6.25, 33.36], [2.59, 10.33, 33.28], [4.86, 6.95, 33.27], [8.24, 8.64, 33.27], [8.25, 12.02, 33.27], [5.26, 11.02, 33.19], [7.5, 6.94, 32.51], [0.87, 8.55, 32.14], [4.3, 9.04, 31.57], [1.47, 6.73, 31.55], [5.98, 10.13, 31.55], [7.68, 11.2, 31.53], [2.07, 11.69, 30.96], [4.48, 6.52, 30.59], [6.8, 9.14, 30.02], [7.16, 6.48, 29.81], [0.38, 9.89, 29.71], [3.74, 11.6, 29.85], [3.73, 8.22, 29.8], [0.79, 7.21, 29.71], [3.0, 9.92, 29.05], [5.48, 11.46, 28.87], [8.91, 11.96, 28.03], [6.0, 9.63, 28.26], [1.53, 6.27, 28.03], [3.16, 7.45, 28.04], [6.54, 7.82, 27.58], [8.77, 9.47, 26.92], [2.3, 12.08, 26.54], [2.41, 9.55, 26.14], [4.75, 6.34, 26.22], [8.05, 7.76, 26.2], [8.04, 11.23, 26.25], [5.09, 10.15, 26.63], [7.36, 5.98, 25.53], [0.43, 7.75, 24.83], [4.55, 8.73, 24.66], [6.07, 10.1, 24.89], [1.53, 0.98, 44.67], [7.18, 5.42, 44.44], [2.54, 12.94, 45.25], [4.6, 1.29, 44.53], [6.89, 4.28, 43.71], [7.09, 1.27, 43.72], [0.6, 4.79, 43.68], [3.95, 13.07, 43.84], [3.86, 2.89, 43.61], [0.58, 2.26, 43.43], [3.18, 4.68, 42.95], [5.39, 13.22, 42.43], [8.78, 0.1, 41.92], [6.06, 4.64, 41.89], [1.37, 1.28, 41.81], [3.07, 2.31, 41.77], [6.66, 2.77, 41.41], [9.01, 4.39, 40.94], [2.17, 0.3, 40.26], [2.61, 4.42, 40.19], [4.88, 1.02, 40.18], [8.25, 2.69, 40.19], [8.23, 6.07, 40.18], [5.25, 5.06, 40.08], [7.5, 1.0, 39.4], [0.87, 2.61, 39.03], [4.3, 3.1, 38.46], [1.47, 0.79, 38.44], [5.98, 4.19, 38.44], [7.68, 5.26, 38.43], [2.07, 5.75, 37.85], [4.48, 0.58, 37.48], [6.72, 3.28, 36.81], [7.11, 0.58, 36.72], [0.35, 3.98, 36.71], [3.73, 5.66, 36.72], [3.73, 2.28, 36.72], [0.74, 1.27, 36.64], [2.98, 3.97, 35.96], [5.39, 5.58, 35.59], [8.81, 6.07, 35.01], [5.99, 3.76, 34.99], [1.47, 0.38, 34.99], [3.17, 1.45, 34.98], [6.59, 1.94, 34.4], [8.99, 3.55, 34.03], [2.2, 13.03, 33.36], [2.59, 3.55, 33.28], [4.86, 0.17, 33.27], [8.24, 1.86, 33.27], [8.25, 5.25, 33.27], [5.26, 4.24, 33.19], [7.5, 0.17, 32.51], [0.87, 1.77, 32.14], [4.3, 2.27, 31.57], [1.47, 13.51, 31.55], [5.98, 3.35, 31.55], [7.68, 4.42, 31.53], [2.07, 4.91, 30.96], [4.48, 13.3, 30.59], [6.74, 2.44, 29.95], [7.19, 13.3, 29.83], [0.39, 3.14, 29.8], [3.72, 4.84, 29.82], [3.72, 1.45, 29.82], [0.77, 0.43, 29.73], [2.99, 3.15, 29.05], [5.39, 4.79, 28.74], [8.88, 5.23, 28.09], [5.92, 2.94, 28.2], [1.54, 13.03, 28.07], [3.16, 0.66, 28.08], [6.47, 1.1, 27.62], [8.84, 2.69, 27.25], [2.23, 5.32, 26.43], [2.5, 2.68, 26.22], [4.81, 12.9, 26.53], [8.14, 1.04, 26.43], [8.01, 4.32, 26.43], [5.12, 3.49, 26.48], [7.44, 12.97, 25.49], [0.71, 1.04, 25.33], [4.69, 1.47, 24.71], [6.19, 2.81, 24.94]], "relaxed_positions_A": [[2.26, 2.26, 6.59], [0.0, 0.0, 6.59], [0.0, 0.0, 9.73], [2.26, 2.26, 9.72], [2.26, 2.26, 12.93], [0.0, 0.0, 12.93], [0.0, 0.0, 16.13], [2.26, 2.26, 16.13], [2.28, 2.21, 19.36], [9.1, 13.51, 19.37], [0.32, 13.29, 23.56], [2.78, 2.18, 23.18], [2.26, 6.78, 6.59], [0.0, 4.52, 6.59], [0.0, 4.52, 9.73], [2.26, 6.78, 9.72], [2.26, 6.78, 12.93], [0.0, 4.52, 12.93], [0.0, 4.52, 16.13], [2.26, 6.78, 16.13], [2.28, 6.68, 19.28], [9.15, 4.43, 19.2], [0.39, 5.45, 24.08], [2.58, 6.57, 22.34], [2.26, 11.29, 6.59], [0.0, 9.04, 6.59], [0.0, 9.04, 9.73], [2.26, 11.3, 9.72], [2.26, 11.29, 12.93], [0.0, 9.03, 12.93], [0.0, 9.03, 16.13], [2.26, 11.29, 16.13], [2.31, 11.29, 19.4], [0.09, 9.02, 19.32], [0.24, 8.89, 22.59], [2.51, 11.19, 22.59], [6.78, 2.26, 6.59], [4.52, 0.0, 6.59], [4.52, 0.0, 9.73], [6.78, 2.26, 9.72], [6.78, 2.26, 12.93], [4.52, 0.0, 12.93], [4.52, 0.0, 16.13], [6.78, 2.26, 16.13], [6.95, 2.24, 19.38], [4.63, -0.01, 19.44], [4.79, -0.19, 22.55], [7.1, 2.21, 22.74], [6.78, 6.78, 6.59], [4.52, 4.52, 6.59], [4.52, 4.52, 9.73], [6.78, 6.78, 9.72], [6.78, 6.78, 12.93], [4.52, 4.52, 12.93], [4.52, 4.52, 16.13], [6.78, 6.78, 16.13], [6.94, 6.72, 19.26], [4.6, 4.41, 19.31], [4.88, 4.57, 22.33], [7.0, 6.72, 22.3], [6.78, 11.29, 6.59], [4.52, 9.04, 6.59], [4.52, 9.04, 9.73], [6.78, 11.3, 9.72], [6.78, 11.29, 12.93], [4.52, 9.03, 12.93], [4.52, 9.03, 16.13], [6.78, 11.29, 16.13], [6.89, 11.25, 19.3], [4.61, 9.02, 19.17], [4.6, 8.8, 22.24], [6.93, 10.93, 22.83], [1.35, 7.82, 44.63], [7.0, 12.26, 44.4], [2.36, 6.23, 45.21], [4.42, 8.13, 44.49], [6.71, 11.11, 43.67], [6.91, 8.11, 43.68], [0.42, 11.63, 43.64], [3.77, 6.36, 43.8], [3.68, 9.73, 43.57], [0.41, 9.09, 43.38], [3.0, 11.52, 42.91], [5.21, 6.51, 42.38], [8.6, 6.94, 41.88], [5.88, 11.48, 41.85], [1.19, 8.11, 41.77], [2.89, 9.15, 41.73], [6.48, 9.6, 41.36], [8.83, 11.22, 40.9], [1.99, 7.14, 40.21], [2.43, 11.26, 40.14], [4.7, 7.86, 40.14], [8.07, 9.53, 40.15], [8.05, 12.91, 40.13], [5.07, 11.9, 40.04], [7.32, 7.84, 39.36], [0.69, 9.44, 38.99], [4.12, 9.94, 38.42], [1.29, 7.62, 38.4], [5.81, 11.02, 38.4], [7.5, 12.09, 38.39], [1.89, 12.58, 37.81], [4.3, 7.42, 37.44], [6.54, 10.12, 36.76], [6.93, 7.42, 36.68], [0.17, 10.81, 36.67], [3.55, 12.5, 36.67], [3.55, 9.11, 36.68], [0.56, 8.11, 36.59], [2.8, 10.81, 35.92], [5.21, 12.41, 35.55], [8.63, 12.91, 34.97], [5.81, 10.6, 34.95], [1.29, 7.22, 34.95], [2.99, 8.29, 34.94], [6.41, 8.78, 34.36], [8.81, 10.39, 33.99], [2.02, 6.31, 33.32], [2.41, 10.39, 33.24], [4.68, 7.01, 33.22], [8.06, 8.7, 33.23], [8.07, 12.08, 33.23], [5.08, 11.08, 33.15], [7.32, 7.0, 32.47], [0.69, 8.61, 32.1], [4.12, 9.1, 31.52], [1.29, 6.79, 31.51], [5.81, 10.19, 31.51], [7.5, 11.26, 31.49], [1.89, 11.75, 30.92], [4.3, 6.58, 30.54], [6.6, 9.24, 29.95], [6.95, 6.57, 29.8], [0.19, 9.97, 29.72], [3.55, 11.67, 29.8], [3.55, 8.28, 29.77], [0.63, 7.28, 29.67], [2.82, 9.98, 29.01], [5.26, 11.58, 28.77], [8.66, 12.09, 28.04], [5.81, 9.75, 28.19], [1.35, 6.34, 28.0], [2.99, 7.49, 27.99], [6.39, 7.94, 27.53], [8.67, 9.61, 26.95], [2.02, 12.14, 26.46], [2.33, 9.56, 26.17], [4.62, 6.34, 26.24], [7.95, 7.9, 26.24], [7.9, 11.32, 26.24], [4.94, 10.3, 26.53], [7.27, 6.09, 25.63], [0.39, 7.91, 24.91], [4.59, 8.63, 24.69], [6.02, 10.12, 24.83], [1.35, 1.04, 44.63], [7.0, 5.48, 44.4], [2.36, 13.0, 45.21], [4.42, 1.35, 44.49], [6.71, 4.34, 43.67], [6.91, 1.33, 43.68], [0.42, 4.85, 43.64], [3.77, 13.13, 43.8], [3.68, 2.95, 43.57], [0.41, 2.32, 43.38], [3.0, 4.74, 42.91], [5.21, 13.28, 42.38], [8.6, 0.16, 41.88], [5.88, 4.7, 41.85], [1.19, 1.34, 41.77], [2.89, 2.37, 41.73], [6.48, 2.83, 41.36], [8.83, 4.45, 40.9], [1.99, 0.36, 40.21], [2.43, 4.48, 40.14], [4.7, 1.08, 40.14], [8.07, 2.75, 40.15], [8.05, 6.13, 40.13], [5.07, 5.12, 40.04], [7.32, 1.06, 39.36], [0.69, 2.67, 38.99], [4.12, 3.16, 38.42], [1.29, 0.85, 38.4], [5.81, 4.25, 38.4], [7.5, 5.32, 38.39], [1.89, 5.81, 37.81], [4.3, 0.64, 37.44], [6.54, 3.34, 36.76], [6.93, 0.64, 36.68], [0.17, 4.04, 36.67], [3.55, 5.72, 36.67], [3.55, 2.34, 36.68], [0.56, 1.33, 36.59], [2.8, 4.03, 35.92], [5.21, 5.64, 35.55], [8.63, 6.13, 34.97], [5.81, 3.82, 34.95], [1.29, 0.44, 34.95], [2.99, 1.51, 34.94], [6.41, 2.0, 34.36], [8.81, 3.61, 33.99], [2.02, 13.09, 33.32], [2.41, 3.61, 33.24], [4.68, 0.23, 33.22], [8.06, 1.92, 33.23], [8.07, 5.31, 33.23], [5.08, 4.3, 33.15], [7.32, 0.23, 32.47], [0.69, 1.83, 32.1], [4.12, 2.33, 31.52], [1.29, 13.57, 31.51], [5.81, 3.41, 31.51], [7.5, 4.48, 31.49], [1.89, 4.97, 30.92], [4.3, 13.36, 30.54], [6.51, 2.52, 29.87], [6.98, 13.38, 29.8], [0.18, 3.19, 29.87], [3.54, 4.9, 29.78], [3.55, 1.5, 29.8], [0.6, 0.5, 29.68], [2.79, 3.2, 29.05], [5.17, 4.85, 28.62], [8.7, 5.31, 28.14], [5.71, 3.0, 28.09], [1.32, 13.08, 28.04], [2.99, 0.67, 28.06], [6.24, 1.14, 27.52], [8.65, 2.76, 27.35], [1.96, 5.42, 26.34], [2.36, 2.77, 26.43], [4.55, 12.95, 26.44], [7.95, 1.15, 26.44], [7.85, 4.41, 26.56], [5.05, 3.49, 26.25], [7.28, 13.07, 25.45], [0.57, 1.25, 25.4], [3.42, 1.15, 24.29], [6.36, 2.98, 24.77]], "largest_force_eV_per_A": 0.028}, "notes_on_the_results": {"warnings": ["The slab of BaAu₂O₄ carries a field, by which its levels are put 0.15 eV higher at the interface than in its middle. The values are less sure for that.", "Alone, the slab of BaAu₂O₄ has states deep in its gap, as a face that isn't fully reconstructed does. Its bare levels, the dipole and the work may therefore be far from a real surface's, and so may the line-up where the crystals hardly bond.", "The joined cell has next to no gap in r²SCAN, so the offsets depend on how the states there are filled.", "The joined cell has rearranged, moving an atom of Ba in BaS by 1.9 Å, and another search could end elsewhere.", "The crystals have begun to react or mix, and the values include that. These atoms have lost at least half of their shortest bonds to their own crystal, and are bonded to the other: 1 O of BaAu₂O₄ (from Au to S) and 1 Au of BaAu₂O₄ (from O to S).", "Alone, the slab of BaAu₂O₄ has rearranged, moving an atom of O by 3.3 Å. Its bare levels are that slab's, and the work is measured against it.", "The joined cell is the search's own, and wasn't started again from the lower bare film, so it may not be the lowest. A lower one would have a higher work, and could have another line-up and dipole.", "The comparison with measurements had each search's own bare slabs and joined cell, so it doesn't test a work that is found this way."]}, "run_times": ["structure search with the learned potential PET-MAD and D3 (240 atoms): 918 s on 16 vCPUs (AMD EPYC).", "r²SCAN+rVV10 potentials and edges of a bulk crystal in our DFT code, 2 runs (2 to 14 atoms): 5 to 7 s each on 16 vCPUs (AMD EPYC).", "HSE06 band edges of a bulk crystal in our DFT code, 2 runs (2 to 14 atoms): 8 to 18 s each on 16 vCPUs (AMD EPYC, Intel Xeon).", "r²SCAN+rVV10 relaxation of a slab in our DFT code, 3 runs (72 to 240 atoms): 33 to 4,053 s each on 16 vCPUs (Intel Xeon).", "r²SCAN+rVV10 single point of a slab in our DFT code (240 atoms): 385 s on 60 vCPUs (Intel Xeon).", "r²SCAN+rVV10 single point of a slab in our DFT code, 2 runs (72 to 168 atoms): 62 to 406 s each on 16 vCPUs (Intel Xeon).", "r²SCAN+rVV10 relaxation of the film that starts from the table's slab in our DFT code (168 atoms): 325 s on 16 vCPUs (Intel Xeon).", "r²SCAN+rVV10 single point of the film that starts from the table's slab in our DFT code (168 atoms): 404 s on 16 vCPUs (Intel Xeon).", "HSE06 band edges of BaS, at listed points and over the zone, in our DFT code (2 atoms): 6 s on 16 vCPUs (AMD EPYC).", "HSE06 band edges of BaAu₂O₄, at listed points and over the zone, in our DFT code (14 atoms): 23 s on 16 vCPUs (Intel Xeon)."]}